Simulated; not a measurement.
{"material": "Fm-3m BaSe(100) on Pbcn AlTaO₄(010)", "family": "junctions of semiconductors and insulators", "design": {"substrate": "AlTaO4", "film": "BaSe", "fit": 1}, "method": "One abrupt interface between two stoichiometric slabs in vacuum, at 0 K, with the film strained to the substrate. Indices are on the axes of each space group's standard setting. Each crystal was relaxed beforehand in r²SCAN+rVV10 in VASP. The learned potential PET-MAD ranked its faces and endings, and with D3 chose the arrangement, and but for magnetic metals and some other magnets set the film's thinning and inner displacements and each slab's far face, which DFT holds as they are. r²SCAN+rVV10 in our DFT code (PAW, 480 eV, dipole correction) relaxed up to 6 Å on each side of the interface, and the same atoms of each slab alone, for up to three pairs of endings. The values are those of the pair with the highest work of separation less the cost of its two cuts, which is the potential's less what the bare slabs gain in DFT. Band edges are those of the unstrained bulk crystals in HSE06, plus any spin–orbit shift from r²SCAN in VASP, lined up by the atoms' potentials in each slab's middle, and followed to the interface along any field there.", "check_against_measurements": {"summary": "The valence offsets were compared with published measurements on 103 pairs, whatever face was measured, and the conduction offsets on 40, many of them derived from measured gaps. They were 0.91 and 0.93 eV off (root mean square). Half of the valence offsets were within 0.38 eV, but 19 missed by over 1 eV, and the worst by 3.9 eV. Sorted afterwards, those with a face that is said to be made neutral by a partly filled plane, or with a warning of a field, did no better than predicting no change, and those with a gap of over 6 eV were about 1.2 eV off. The work and the dipole are unchecked. About a fifth of the library was added after this comparison: most of its magnets, ordered alloys and semimetals, every crystal of over 24 atoms, and those with Pr, Nd or a noble gas.", "properties": {"valence offset": {"bar": "missed, with a mean error in a change of 0.92 eV, against a bar of 0.35 and 1.76 for predicting no change", "least_change_taken_as_resolved": "0.95 eV"}, "conduction offset": {"bar": "missed, with a mean error in a change of 0.70 eV, against a bar of 0.35 and 1.42 for predicting no change", "least_change_taken_as_resolved": "0.95 eV"}}}, "known_limit": "Our DFT code often warns that a k-mesh, which is shifted off Γ, lacks the crystal's symmetry. For 107 bulk crystals with that warning, the HSE06 gaps were within 0.1 eV of VASP's. Its effect on the slabs is untested.", "warnings": ["Nothing tests how far the two crystals would react in time, or whether this interface could be grown. Other faces, endings or oxygen contents can give very different values."], "substrate": {"formula": "AlTaO4", "space_group": "Pbcn", "lattice_lengths_A": [4.462, 11.259, 4.749], "face": "(010)", "cells_in_the_ending": 1, "outer_planes_before_relaxing": "AlO₂, TaO₂ at 1.4 Å, TaO₂ at 2.9 Å", "on_the_relaxed_bare_face": "each element's outermost atom lies at a depth of 0.0 Å for O, 0.4 Å for Al and 1.2 Å for Ta", "hse06_gap_eV": 4.98, "r2scan_rvv10_gap_without_spin_orbit_coupling_eV": 3.94, "spin_orbit_coupling_included": true, "bare_ionisation_energy_eV": 7.74, "bare_electron_affinity_eV": 2.75}, "film": {"formula": "BaSe", "space_group": "Fm-3m", "lattice_lengths_A": [6.609, 6.609, 6.609], "face": "(100)", "cells_in_the_ending": 1, "outer_planes_before_relaxing": "BaSe, BaSe at 3.3 Å", "on_the_relaxed_bare_face": "each element's outermost atom lies at a depth of 0.0 Å for Se and 0.0 Å for Ba", "note": "The lattice lengths are the unstrained crystal's, and the bare levels the strained film's.", "hse06_gap_eV": 2.67, "r2scan_rvv10_gap_without_spin_orbit_coupling_eV": 2.31, "spin_orbit_coupling_included": true, "bare_ionisation_energy_eV": 4.68, "bare_electron_affinity_eV": 2.01}, "fit": "1 cell of BaSe(100) on 1 of AlTaO₄(010), with [01-1] along [100], in 21.2 Å² and 60 atoms; the film is strained by +1.6% and −4.5% in the plane and +0.7% along its normal", "values": {"valence_offset_eV": 1.98, "conduction_offset_eV": -0.34, "work_of_separation_J_per_m2": 1.44, "shortest_distance_across_A": 2.57, "interface_dipole_eV": -1.08, "alignment": "straddling (type I), with the lower conduction edge in BaSe and the higher valence edge in BaSe"}, "standard_errors": {}, "definitions": {"valence_offset_eV": "The film's valence edge less the substrate's.", "conduction_offset_eV": "The film's conduction edge less the substrate's.", "work_of_separation_J_per_m2": "The energy to part the interface into two relaxed slabs, with the film still strained.", "shortest_distance_across_A": "The shortest distance between an atom of the substrate and one of the film.", "interface_dipole_eV": "How far joining raises the film's levels against the substrate's, from where a common vacuum level puts them."}, "search": ["the learned potential PET-MAD, with D3's dispersion, relaxed 32 placings, and has a work of separation of 1.53 J/m² for this one", "AlTaO₄ ends, before relaxing and in one cell of its face, in AlO₂, TaO₂ at 1.4 Å, TaO₂ at 2.9 Å", "BaSe ends, before relaxing and in one cell of its face, in BaSe, BaSe at 3.3 Å"], "other_endings": [], "bonding": "shortest distance across 2.57 Å (Se–Al, the film's atom first); contacts within 1.17 times their covalent radii and 0.7 Å of both atoms' shortest: Se–Al 4.7 per nm² at 2.57 Å, Ba–O 9.4 per nm² at 2.71 Å", "structure": {"cell_A": [[4.462, 0.0, 0.0], [0.0, 4.749, 0.0], [0.0, 0.0, 53.76]], "symbols": "O O Al Ta O O O O Ta Al O O O O Al Ta O O O O Ta Al O O O O Al Ta O O O O Ta Al O O O O Al Ta O O O O Ta Al O O Ba Se Ba Se Ba Se Ba Se Ba Se Ba Se", "substrate_atoms": 48, "positions_from_the_learned_potential_A": [[1.18, 4.62, 6.75], [3.28, 2.5, 6.75], [0.0, 1.19, 7.12], [2.23, 3.56, 7.94], [0.96, 2.09, 8.3], [3.5, 0.29, 8.3], [1.24, 4.4, 9.67], [3.22, 2.72, 9.67], [4.46, 1.19, 9.98], [2.23, 3.56, 11.04], [1.19, 2.02, 11.18], [3.27, 0.36, 11.18], [3.27, 2.74, 12.46], [1.19, 4.39, 12.46], [2.23, 1.19, 12.55], [0.0, 3.56, 13.71], [3.24, 0.39, 13.92], [1.22, 1.99, 13.92], [3.45, 2.76, 15.34], [1.01, 4.36, 15.34], [2.23, 1.19, 15.55], [0.0, 3.56, 16.72], [3.42, 0.36, 16.8], [1.04, 2.01, 16.8], [1.04, 4.39, 18.09], [3.42, 2.74, 18.09], [0.0, 1.19, 18.18], [2.23, 3.56, 19.34], [1.01, 1.99, 19.55], [3.45, 0.39, 19.55], [1.22, 4.36, 20.97], [3.24, 2.76, 20.97], [0.0, 1.19, 21.18], [2.23, 3.56, 22.35], [1.19, 2.01, 22.43], [3.27, 0.36, 22.43], [3.27, 2.74, 23.74], [1.19, 4.38, 23.74], [2.23, 1.19, 23.8], [0.0, 3.56, 24.97], [3.23, 0.37, 25.18], [1.23, 2.01, 25.18], [3.53, 2.7, 26.65], [0.94, 4.42, 26.65], [2.23, 1.19, 26.82], [0.0, 3.56, 27.96], [3.24, 0.21, 28.1], [1.23, 2.17, 28.1], [0.01, 3.56, 46.99], [2.24, 1.19, 47.01], [2.24, 1.19, 43.74], [0.01, 3.57, 43.73], [0.0, 3.56, 40.41], [2.23, 1.18, 40.41], [2.23, 1.18, 37.08], [0.0, 3.56, 37.08], [0.0, 3.56, 33.75], [2.24, 1.19, 33.8], [2.24, 1.19, 30.4], [0.0, 3.57, 30.54]], "relaxed_positions_A": [[1.18, 4.62, 6.75], [3.28, 2.5, 6.75], [0.0, 1.19, 7.12], [2.23, 3.56, 7.94], [0.96, 2.09, 8.3], [3.5, 0.29, 8.3], [1.24, 4.4, 9.67], [3.22, 2.72, 9.67], [4.46, 1.19, 9.98], [2.23, 3.56, 11.04], [1.19, 2.02, 11.18], [3.27, 0.36, 11.18], [3.27, 2.74, 12.46], [1.19, 4.39, 12.46], [2.23, 1.19, 12.55], [0.0, 3.56, 13.71], [3.24, 0.39, 13.92], [1.22, 1.99, 13.92], [3.45, 2.76, 15.34], [1.01, 4.36, 15.34], [2.23, 1.19, 15.55], [0.0, 3.56, 16.72], [3.42, 0.36, 16.8], [1.04, 2.01, 16.8], [1.04, 4.39, 18.09], [3.42, 2.74, 18.09], [0.0, 1.19, 18.18], [2.23, 3.56, 19.34], [1.01, 1.99, 19.55], [3.45, 0.39, 19.55], [1.22, 4.36, 20.97], [3.24, 2.76, 20.97], [0.0, 1.19, 21.18], [2.23, 3.56, 22.35], [1.19, 2.01, 22.43], [3.27, 0.36, 22.43], [3.28, 2.74, 23.73], [1.19, 4.38, 23.72], [2.23, 1.19, 23.81], [0.0, 3.56, 24.97], [3.23, 0.37, 25.18], [1.23, 2.0, 25.18], [3.52, 2.7, 26.64], [0.94, 4.42, 26.64], [2.23, 1.19, 26.83], [0.0, 3.56, 27.96], [3.24, 0.21, 28.09], [1.23, 2.17, 28.09], [0.01, 3.57, 47.0], [2.24, 1.19, 47.02], [2.24, 1.19, 43.75], [0.0, 3.57, 43.75], [0.0, 3.56, 40.42], [2.23, 1.19, 40.42], [2.23, 1.19, 37.09], [0.0, 3.56, 37.09], [0.0, 3.56, 33.79], [2.23, 1.19, 33.78], [2.23, 1.19, 30.41], [0.0, 3.56, 30.52]], "largest_force_eV_per_A": 0.067}, "run_times": ["structure search with the learned potential PET-MAD and D3 (60 atoms): 109 s on 16 vCPUs (AMD EPYC).", "r²SCAN+rVV10 potentials and edges of a bulk crystal in our DFT code, 2 runs (2 to 24 atoms): 7 s each on 16 vCPUs (AMD EPYC, Intel Xeon).", "HSE06 band edges of a bulk crystal in our DFT code (24 atoms): 12 s on 60 vCPUs (AMD EPYC).", "HSE06 band edges of a bulk crystal in our DFT code (2 atoms): 6 s on 16 vCPUs (AMD EPYC).", "r²SCAN+rVV10 relaxation of a slab in our DFT code, 3 runs (12 to 60 atoms): 30 to 236 s each on 16 vCPUs (Intel Xeon).", "r²SCAN+rVV10 single point of a slab in our DFT code, 3 runs (12 to 60 atoms): 16 to 90 s each on 16 vCPUs (AMD EPYC, Intel Xeon)."]}